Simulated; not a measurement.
{"formula": "Sr3Lu2O6", "space_group": "I4/mmm", "property": "Raman spectrum", "method": {"name": "harmonic modes at Γ, from force constants, Born charges and Raman tensors by perturbation theory in r²SCAN, with Placzek's formula for a powder's areas at 532 nm and 300 K, off resonance", "program": "The DFT code, with our own scripts for the modes, their symmetries and their areas", "known_error": "In our tests on 40 insulators, half of 110 measured Raman lines were met within 1.4%, and nine in ten within 7%; none of those crystals had an imaginary mode at Γ."}, "notes": ["Strongest means of largest area. Widths aren't calculated, and a narrow line may stand taller.", "A mode whose frequency is imaginary or zero has no Raman strength.", "Only a few kinds of bond are examined in naming a mode's motion, so it may also stretch others.", "A negative frequency is an imaginary one.", "Wavevectors q are in the reciprocal axes of the conventional cell.", "The remaining notes are on the crystal's structure and ground state.", "The gap in r²SCAN is typically 20 to 30% too narrow, by our tests."], "caution": "Some of these results are doubtful; see the notes after them.", "structure": {"cell": {"a": 4.215, "c": 20.238}, "sites": [["Sr", "2a", 0, 0, 0], ["Sr", "4e", 0, 0, 0.1819], ["Lu", "4e", 0, 0, 0.3996], ["O", "4e", 0, 0, 0.2982], ["O", "8g", 0, 0.5, 0.0806]], "relaxed_in": "r²SCAN", "starting_structure": "a guess, made by putting other elements into a structure that a learned potential had relaxed, and scaling its cell"}, "values": {"lines_allowed_by_symmetry": 10, "strongest_line_cm-1": null, "strongest_line_percent_of_area": null, "strongest_line_efficiency_1e-9_per_cm_per_sr": null, "total_efficiency_1e-9_per_cm_per_sr": null, "lines": [{"frequency_cm-1": -19, "symmetry": "Eg", "area_percent_of_strongest": null, "kinetic_energy_and_motion": "Sr 82%, O 15%"}, {"frequency_cm-1": 75, "symmetry": "Eg", "area_percent_of_strongest": null, "kinetic_energy_and_motion": "Lu 74%, O 26%"}, {"frequency_cm-1": 115, "symmetry": "A1g", "area_percent_of_strongest": null, "kinetic_energy_and_motion": "Lu 88%"}, {"frequency_cm-1": 187, "symmetry": "A1g", "area_percent_of_strongest": null, "kinetic_energy_and_motion": "Sr 96%"}, {"frequency_cm-1": 196, "symmetry": "Eg", "area_percent_of_strongest": null, "kinetic_energy_and_motion": "O 79%, Sr 17%"}, {"frequency_cm-1": 239, "symmetry": "Eg", "area_percent_of_strongest": null, "kinetic_energy_and_motion": "O 85%"}, {"frequency_cm-1": 240, "symmetry": "B1g", "area_percent_of_strongest": null, "kinetic_energy_and_motion": "O 100%"}, {"frequency_cm-1": 379, "symmetry": "A1g", "area_percent_of_strongest": null, "kinetic_energy_and_motion": "O 95%"}, {"frequency_cm-1": 532, "symmetry": "Eg", "area_percent_of_strongest": null, "kinetic_energy_and_motion": "O 96%; stretches Lu–O"}, {"frequency_cm-1": 632, "symmetry": "A1g", "area_percent_of_strongest": null, "kinetic_energy_and_motion": "O 95%; stretches Lu–O"}], "optical_modes_by_where_symmetry_allows_them": {"Raman": "4A1g + B1g + 5Eg", "infrared": "4A2u + 5Eu", "neither Raman nor infrared": "B2u"}, "mean_electronic_permittivity": 3.68}, "ground_state": {"method": "r²SCAN", "program": "dft", "energy_above_hull_meV_per_atom": 125, "magnetic_order": "none"}, "notes_on_the_results": {"notes": ["By the unsettled areas, the line of largest area above 50 cm⁻¹, at 379 cm⁻¹ and of symmetry A1g, has an efficiency of 49.5 × 10⁻⁹ per cm and steradian, and 29% of the area of all the lines above 50 cm⁻¹. Together, they have 173 × 10⁻⁹ per cm and steradian.", "The line at 632 cm⁻¹ is 76% as strong as the strongest, so the calculation's error could make them change places.", "No strongest line or area counts as a value, since the structure is unstable as calculated.", "In the vibration at 379 cm⁻¹, with the largest move of an atom taken as 0.1 Å, the first-order changes of length include +0.01 to +0.02 Å for Lu–O (2.05 to 2.15 Å long) and −0.06 to −0.03 Å for Sr–O (2.35 to 2.67 Å long, and changing most at 2.67).", "For the three strongest lines by the unsettled areas, the sites with at least 15% of the kinetic energy are: O2 (92%) in the A1g line at 379 cm⁻¹; O1 (94%) in the A1g line at 632 cm⁻¹; Lu (88%) in the A1g line at 115 cm⁻¹. An element's sites are numbered in the structure's order.", "An imaginary frequency means that in r²SCAN the crystal would distort along that vibration. Moving the atoms along the vibration at 56i cm⁻¹ would lower the space group to Imm2 or Fmm2, or further, depending on how its components are combined.", "An imaginary mode, Eu at 56i cm⁻¹, isn't Raman-active, and so isn't among the lines.", "Its harmonic spectrum, by frozen waves, has a mode of 130i cm⁻¹ at q = (1/2, 1/2, 0), so the crystal may distort at 0 K, and all of this is for the undistorted structure."]}, "run_times": {"this_property": ["r²SCAN DFPT Γ-point phonons, permittivity and Born charges with their ground state (11 atoms, 64 k-points, further k-points of its own for the field's response): 21 s on 16 vCPUs (AMD EPYC).", "r²SCAN DFPT Raman tensors and χ⁽²⁾ with their ground state (11 atoms, 4×4×4 k-mesh, 6×6×6 k-mesh for the density and further k-points of its own for the field's response): 46 s on 16 vCPUs (AMD EPYC).", "Together these used 18 vCPU-minutes."]}}